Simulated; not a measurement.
{"formula": "Fr2Rh3O4", "space_group": "Fmmm", "property": "relaxed structure and formation energy", "method": {"name": "r²SCAN", "program": "our DFT code", "known_error": "On layered and molecular crystals in our tests, it missed measured formation enthalpies by 0.09 eV per atom on average, and without dispersion forces made volumes 4% too large."}, "notes": ["A learned potential took the relaxation's first steps, and DFT finished it. No distortion of lower symmetry was looked for, except any that an order of spins or orbitals brings, so the crystal may be unstable against one.", "The values with spin–orbit coupling rest on a further run, with no atom moved. All the others leave it out.", "The hull is built from a list of measured and predicted phases of these elements, in the same method. Most of those were relaxed by a learned potential and then loosely by DFT, which in a few left the potential's cell as it was.", "The states at the Fermi level are averaged over about 0.1 eV.", "A label such as Rh1 counts that element's sites, in the structure's order.", "The formation energy is relative to bcc Fr (a calculated form, as the solid has never been made), fcc Rh and O₂ molecules.", "Our list of phases has no other structure of this formula, so none was compared.", "Nearly all the compounds of Fr from which the hull is built are copies of like elements' compounds, so a missing competing phase is likelier than usual.", "Francium has no stable isotope, so this crystal is radioactive."], "values": {"formation_energy_eV_per_atom": -1.006, "energy_above_hull_meV_per_atom": 0, "band_gap_eV": 0.0, "states_at_fermi_level_per_eV_per_atom": 0.25, "unenhanced_sommerfeld_coefficient_mJ_per_K2_per_mol_of_atoms": 0.59, "density_g_per_cm3": 6.83, "volume_Å3_per_atom": 22.13, "magnetic_order": "none", "formation_energy_with_spin_orbit_eV_per_atom": -1.008, "band_gap_with_spin_orbit_eV": 0.0, "states_at_fermi_level_with_spin_orbit_per_eV_per_atom": 0.25, "dimensions_of_bonding": 2, "is_polar": false, "nearest_neighbours_Å": {"Rh–O": 2.03, "Fr–O": 3.26}, "neighbours": {"Fr": "6 O (2 at 3.26 and 4 at 3.28 Å)", "Rh1": "4 O at 2.03 Å and 4 Rh at 2.65 Å [RhO₄ square, angles 82 to 98°]", "Rh2": "4 O at 2.03 Å and 4 Rh (2 at 2.65 and 2 at 2.67 Å) [RhO₄ square, angles 82 to 98°]", "O": "3 Rh at 2.03 Å and 3 Fr (1 at 3.26 and 2 at 3.28 Å)"}, "shortest_distances_of_other_pairs_Å": {"Fr–Rh": 3.62}, "lowest_mixture_of_other_formulas": [{"formula": "FrRh2O4", "space_group": "C2/m", "share_of_atoms": 0.518, "formation_energy_eV_per_atom": -1.043, "structure_is_by_analogy": true}, {"formula": "Fr4RhO4", "space_group": "C2/m", "share_of_atoms": 0.333, "formation_energy_eV_per_atom": -1.19, "structure_is_by_analogy": true}, {"formula": "Rh", "share_of_atoms": 0.148}], "energy_above_that_mixture_meV_per_atom": -68}, "structure": {"cell": {"a": 5.332, "b": 9.171, "c": 16.294}, "sites": [["Fr", "8i", 0, 0, 0.3487], ["Rh", "4a", 0, 0, 0], ["Rh", "8e", 0.25, 0.25, 0], ["O", "16m", 0, 0.167, 0.0815]], "relaxed_in": "r²SCAN", "before_relaxation": {"source": "a guess, made by putting other elements into another crystal's structure, with its cell estimated from like compounds, by learned potentials and a fit to DFT's volumes", "space_group": "Fmmm", "cell": {"a": 5.442, "b": 9.15, "c": 15.178}, "sites": [["Fr", "8i", 0, 0, 0.3416], ["Rh", "4a", 0, 0, 0], ["Rh", "8e", 0.25, 0.25, 0], ["O", "16m", 0, 0.1685, 0.0898]]}}, "repeats": [{"of": "relaxation and ground state", "report": ["VASP relaxed Fr₂Rh₃O₄ again in r²SCAN, from our DFT code's structure but with its own starting spins, with VASP's own PAW files and energies of the elements. Our DFT code's values are in brackets.", "It has space group Fmmm, with a = 5.340 Å (5.332 Å), b = 9.175 Å (9.171 Å), c = 16.310 Å (16.294 Å), and no atom shifted by more than 0.007 Å within the cell.", "Formation energy: −1.012 eV per atom (−1.006).", "Volume: 22.20 Å³ per atom (22.13).", "Gap: 0.00 eV (0.00)."], "run_times": {"this_calculation": ["The learned potential PET-OMat, finite-difference Hessian to precondition DFT's relaxation, 2 runs (9 atoms): 7 to 8 s each on 4 vCPUs (AMD EPYC)."]}}], "notes_on_the_results": {"notes": ["Through its 4 O, each Rh shares edges with 4 Rh. That count leaves out Fr.", "The strongest bonds, judged by their lengths, form layers, and the shortest contact between those is Fr–Fr at 4.18 Å.", "The relaxed crystal is itself among the listed phases, one built by analogy with a form of Cs₂Rh₃O₄.", "No lower state came from starting with parallel or opposed spins."]}, "run_times": {"relaxation_and_ground_state": ["The learned potential PET-MAD, first guess at the structure, which DFT may not use (9 atoms): 16 s on 4 vCPUs (AMD EPYC).", "Our DFT code, r²SCAN single point, 7 runs (9 atoms): from 27 s (240 k-points, light settings) to 1.9 min (240 k-points, spin-polarised, light settings) on 4 vCPUs (Intel Xeon), summing to 7.5 min.", "Our DFT code, r²SCAN single point, 4 runs (spin-polarised, light settings): from 36 s to 3.1 min (both of those: 18 atoms, 120 k-points) on 16 vCPUs, summing to 5.5 min.", "Our DFT code, r²SCAN relaxation (9 atoms, 245 k-points, 6 steps): 32 s on 16 vCPUs (Intel Xeon).", "Our DFT code, r²SCAN single point with band energies (9 atoms, 240 k-points, bands at 200 k-points): 30 s on 16 vCPUs (Intel Xeon).", "Our DFT code, r²SCAN single point with density of states (9 atoms, 96 k-points, 768-point k-mesh for the density of states): 22 s on 16 vCPUs (Intel Xeon).", "Our DFT code, r²SCAN+SOC single point with density of states (9 atoms, 96 k-points, 768-point k-mesh for the density of states): 2.2 min on 16 vCPUs (Intel Xeon).", "Together these used 3.0 vCPU-hours."]}}